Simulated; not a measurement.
{"series": "Selective deposition: Ru(EtCp)(dmpd) [(2,4-dimethylpentadienyl)(ethylcyclopentadienyl)ruthenium] on a layer of each inhibitor on bare TiN(100)", "what_changes": "the inhibitor", "about": "These values are gathered from the members' own records, and the series may have further members that aren't given here. A pair of members is compared in the methods that have both. The methods disagree on it if two put it in opposite orders, each by more than any stated margin, and it's otherwise too close to tell if one is within that margin. Signs are counted likewise. A percentage is null where the mean size is within the margin. Agreement between methods doesn't show that they're right.", "quantities": [{"quantity": "the whole precursor's adsorption energy on the full layer, in eV", "methods_and_checks": ["Plane-wave PAW DFT on slabs in the DFT code. Learned potentials proposed the structures, r²SCAN+rVV10 converged them, and any other method is a single point on those. Energies have no zero-point terms. Each member has the fastest of its searched reactions, by transition-state theory at 250 °C and 10 Pa, so the sort can change along the series. A product can fall back until its by-product leaves, or until a further step uses it up, which is assumed to take a second. An H atom that splits off an arriving molecule on a metal is assumed not to return. The layer is one packing in a small periodic cell, on an ideal slab, and a missing molecule repeats in every cell. A real layer has a range of gaps, and boundaries and dirt, and can spread aside to make room. A co-reactant can also change it, as by hydrolysing a silane's remaining ligands. So these numbers don't say whether a real film grows. No barrier in a layer has been checked against a measurement. Forty cases on layers were searched again, from another seed and with twice the effort. In r²SCAN+rVV10, 76 bound states moved by 0.06 eV on average (5% of the binding), and three were lower by 0.2 to 0.9 eV. 126 reactions' tops moved by 0.15 eV (13% of their mean distance from the gas's level): 12 were lower by 0.2 to 1.3 eV, and 14 higher by 0.2 to 1.0. So the fastest rate at 250 °C moved over a hundredfold on 17 of 75 faces. Both searches share their potentials and their rules for sites, and can miss the same path. These are calculated steps on ideal slabs, and no forecast of whether or where a film grows, even where the methods agree. A rule that we built on such steps called 22 of 50 published cases of selective deposition rightly (44%), where always saying “no selectivity” gets 25."], "members": [{"member": "Si(nPr)(OMe)₃ [trimethoxy(propyl)silane]", "r²SCAN+rVV10": -0.65, "rev-vdW-DF2": -0.55, "optB88-vdW": -0.81}, {"member": "SiMe₂(NMe₂)₂ [bis(dimethylamino)dimethylsilane]", "r²SCAN+rVV10": -0.74, "rev-vdW-DF2": -0.61, "optB88-vdW": -0.87}]}, {"quantity": "the energy of the fastest reaction's top on the full layer, from the reactants, in eV"}, {"quantity": "the whole precursor's adsorption energy on the layer with one molecule missing, in eV", "methods_and_checks": ["Plane-wave PAW DFT on slabs in the DFT code. Learned potentials proposed the structures, r²SCAN+rVV10 converged them, and any other method is a single point on those. Energies have no zero-point terms. Each member has the fastest of its searched reactions, by transition-state theory at 250 °C and 10 Pa, so the sort can change along the series. A product can fall back until its by-product leaves, or until a further step uses it up, which is assumed to take a second. An H atom that splits off an arriving molecule on a metal is assumed not to return. The layer is one packing in a small periodic cell, on an ideal slab, and a missing molecule repeats in every cell. A real layer has a range of gaps, and boundaries and dirt, and can spread aside to make room. A co-reactant can also change it, as by hydrolysing a silane's remaining ligands. So these numbers don't say whether a real film grows. No barrier in a layer has been checked against a measurement. Forty cases on layers were searched again, from another seed and with twice the effort. In r²SCAN+rVV10, 76 bound states moved by 0.06 eV on average (5% of the binding), and three were lower by 0.2 to 0.9 eV. 126 reactions' tops moved by 0.15 eV (13% of their mean distance from the gas's level): 12 were lower by 0.2 to 1.3 eV, and 14 higher by 0.2 to 1.0. So the fastest rate at 250 °C moved over a hundredfold on 17 of 75 faces. Both searches share their potentials and their rules for sites, and can miss the same path. These are calculated steps on ideal slabs, and no forecast of whether or where a film grows, even where the methods agree. A rule that we built on such steps called 22 of 50 published cases of selective deposition rightly (44%), where always saying “no selectivity” gets 25."], "members": [{"member": "Si(nPr)(OMe)₃ [trimethoxy(propyl)silane]", "r²SCAN+rVV10": -1.07, "rev-vdW-DF2": -0.83, "optB88-vdW": -1.19}, {"member": "SiMe₂(NMe₂)₂ [bis(dimethylamino)dimethylsilane]", "r²SCAN+rVV10": -1.21, "rev-vdW-DF2": -0.99, "optB88-vdW": -1.29}]}, {"quantity": "the energy of the fastest reaction's top on the layer with one molecule missing, from the reactants, in eV"}]}